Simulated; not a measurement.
{"series": "Local modes of C_O–Si_Zr in monoclinic ZrO₂, by charge", "what_changes": "the charge", "about": "These values are gathered from the members' own records, and the series may have further members that aren't given here. A pair of members is compared in the methods that have both. The methods disagree on it if two put it in opposite orders, each by more than any stated margin, and it's otherwise too close to tell if one is within that margin. Signs are counted likewise. A percentage is null where the mean size is within the margin. Agreement between methods doesn't show that they're right.", "quantities": [{"quantity": "the harmonic wavenumber of the highest local vibrational mode of the defect's light atoms and their neighbours, in cm⁻¹", "methods_and_checks": ["Plane-wave PAW DFT in VASP, by finite displacements, in cells of 64 to 224 sites. Each method relaxes the defect itself, on one fixed lattice. A mode counts as local only outside the host's phonon bands, so a defect with none may still vibrate faster than one whose mode lies in a gap between them. Another method's value is for the mode that is highest in r²SCAN, though it may not be that method's own highest. It's r²SCAN's value times their ratio, which may be from a smaller cell or fewer k-points. A small v is a vacancy. For modes of heavier atoms, r²SCAN passed a check against 45 measured lines in semiconductors, with none in an oxide. It found no mode for one. Its harmonic values of the rest were 2.0% off on average and 9% at worst, and its changes between defects in one host were 8% off, with the right sign in 269 of the 270 that were over 3%. HSE06 was about 2% off, and PBEsol and RPBE 3 to 4% too low."], "members": [{"member": "-2", "note": "In r²SCAN it lies 8% above the host's phonon bands. The light atom with the largest share is C (43%), which is nearest to Si at 1.82 Å and Zr at 2.23 Å. Its form may be metastable in r²SCAN.", "r²SCAN": 869.0, "HSE06": 873.0, "PBEsol": 845.0, "RPBE": 856.0}, {"member": "+2", "note": "In r²SCAN it lies 28% above the host's phonon bands. The light atom with the largest share is C (67%), which is nearest to O at 1.42 Å and O at 1.46 Å.", "r²SCAN": 1032.0, "HSE06": 1056.0, "PBEsol": 1020.0, "RPBE": 1013.0}, {"member": "+3", "note": "In r²SCAN it lies 55% above the host's phonon bands. The light atom with the largest share is C (64%), which is nearest to O at 1.33 Å and O at 1.38 Å.", "r²SCAN": 1253.0, "HSE06": 1290.0, "PBEsol": 1249.0, "RPBE": 1241.0}, {"member": "+4", "note": "In r²SCAN it lies 89% above the host's phonon bands. The light atom with the largest share is C (63%), which is nearest to O at 1.26 Å and O at 1.30 Å.", "r²SCAN": 1524.0, "HSE06": 1575.0, "PBEsol": 1498.0, "RPBE": 1499.0}], "agreement": {"margin": 10.0, "all methods": {"on_each_member's_sign": {"agree": 4, "disagree": 0}, "on_each_pair's_order": {"agree": 6, "disagree": 0}}, "HSE06 against r²SCAN": {"on_each_member's_sign": {"agree": 4, "disagree": 0}, "on_each_pair's_order": {"agree": 6, "disagree": 0}, "mean_difference": 29.0, "mean_absolute_difference_as_percent_of_the_mean_size": 2.5, "mean_absolute_difference_in_changes_between_members_as_percent_of_their_mean_size": 7.0}, "PBEsol against r²SCAN": {"on_each_member's_sign": {"agree": 4, "disagree": 0}, "on_each_pair's_order": {"agree": 6, "disagree": 0}, "mean_difference": -16.5, "mean_absolute_difference_as_percent_of_the_mean_size": 1.4, "mean_absolute_difference_in_changes_between_members_as_percent_of_their_mean_size": 3.6}, "RPBE against r²SCAN": {"on_each_member's_sign": {"agree": 4, "disagree": 0}, "on_each_pair's_order": {"agree": 6, "disagree": 0}, "mean_difference": -17.2, "mean_absolute_difference_as_percent_of_the_mean_size": 1.5, "mean_absolute_difference_in_changes_between_members_as_percent_of_their_mean_size": 2.1}}}]}